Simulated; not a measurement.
{"material": "Fdd2 Sr₃P₄(010) on P-3m1 HfSe₂(0001)", "family": "junctions of semiconductors and insulators", "design": {"substrate": "HfSe2", "film": "Sr3P4", "fit": 1}, "method": "One abrupt interface between two stoichiometric slabs in vacuum, at 0 K, with the film strained to the substrate. Indices are on the axes of each space group's standard setting. Each crystal was relaxed beforehand in r²SCAN+rVV10 in VASP. The learned potential PET-MAD ranked its faces and endings, and with D3 chose the arrangement, and but for magnetic metals and some other magnets set the film's thinning and inner displacements and each slab's far face, which DFT holds as they are. r²SCAN+rVV10 in our DFT code (PAW, 480 eV, dipole correction) relaxed up to 6 Å on each side of the interface, and the same atoms of each slab alone, for up to three pairs of endings. The values are those of the pair with the highest work of separation less the cost of its two cuts, which is the potential's less what the bare slabs gain in DFT. Band edges are those of the unstrained bulk crystals in HSE06, plus any spin–orbit shift from r²SCAN in VASP, lined up by the atoms' potentials in each slab's middle, and followed to the interface along any field there.", "check_against_measurements": {"summary": "The valence offsets were compared with published measurements on 103 pairs, whatever face was measured, and the conduction offsets on 40, many of them derived from measured gaps. They were 0.91 and 0.93 eV off (root mean square). Half of the valence offsets were within 0.38 eV, but 19 missed by over 1 eV, and the worst by 3.9 eV. Sorted afterwards, those with a face that is said to be made neutral by a partly filled plane, or with a warning of a field, did no better than predicting no change, and those with a gap of over 6 eV were about 1.2 eV off. The work and the dipole are unchecked. About a fifth of the library was added after this comparison: most of its magnets, ordered alloys and semimetals, every crystal of over 24 atoms, and those with Pr, Nd or a noble gas.", "properties": {"valence offset": {"bar": "missed, with a mean error in a change of 0.92 eV, against a bar of 0.35 and 1.76 for predicting no change", "least_change_taken_as_resolved": "0.95 eV"}, "conduction offset": {"bar": "missed, with a mean error in a change of 0.70 eV, against a bar of 0.35 and 1.42 for predicting no change", "least_change_taken_as_resolved": "0.95 eV"}}}, "known_limit": "Our DFT code often warns that a k-mesh, which is shifted off Γ, lacks the crystal's symmetry. For 107 bulk crystals with that warning, the HSE06 gaps were within 0.1 eV of VASP's. Its effect on the slabs is untested.", "warnings": ["Nothing tests how far the two crystals would react in time, or whether this interface could be grown. Other faces, endings or oxygen contents can give very different values."], "caution": "Some of these results are doubtful; see the notes after them.", "substrate": {"formula": "HfSe2", "space_group": "P-3m1", "lattice_lengths_A": [3.755, 3.755, 6.19], "face": "(0001)", "cells_in_the_ending": 1, "outer_planes_before_relaxing": "Se, Hf at 1.6 Å", "on_the_relaxed_bare_face": "each element's outermost atom lies at a depth of 0.0 Å for Se and 1.6 Å for Hf", "hse06_gap_eV": 1.0, "r2scan_rvv10_gap_without_spin_orbit_coupling_eV": 0.78, "spin_orbit_coupling_included": true, "bare_ionisation_energy_eV": 5.87, "bare_electron_affinity_eV": 4.87}, "film": {"formula": "Sr3P4", "space_group": "Fdd2", "lattice_lengths_A": [14.271, 17.356, 5.837], "face": "(010)", "cells_in_the_ending": 1, "outer_planes_before_relaxing": "SrP, SrP₂ at 1.4 Å, SrP at 2.8 Å", "on_the_relaxed_bare_face": "each element's outermost atom lies at a depth of 0.0 Å for Sr and 0.0 Å for P", "note": "The lattice lengths are the unstrained crystal's, and the bare levels the strained film's.", "hse06_gap_eV": 1.5, "r2scan_rvv10_gap_without_spin_orbit_coupling_eV": 1.08, "spin_orbit_coupling_included": true, "bare_ionisation_energy_eV": 3.76, "bare_electron_affinity_eV": 2.26}, "fit": "3 cells of Sr₃P₄(010) on 10 of HfSe₂(0001), with [10-1] along [11-20], in 122.1 Å² and 246 atoms; the film is strained by +1.8% and −4.0% in the plane and +0.9% along its normal", "values": {"valence_offset_eV": 0.28, "conduction_offset_eV": 0.78, "work_of_separation_J_per_m2": 0.49, "shortest_distance_across_A": 2.99, "interface_dipole_eV": -1.83, "alignment": "staggered (type II), with the lower conduction edge in HfSe₂ and the higher valence edge in Sr₃P₄"}, "standard_errors": {}, "definitions": {"valence_offset_eV": "The film's valence edge less the substrate's.", "conduction_offset_eV": "The film's conduction edge less the substrate's.", "work_of_separation_J_per_m2": "The energy to part the interface into two relaxed slabs, with the film still strained.", "shortest_distance_across_A": "The shortest distance between an atom of the substrate and one of the film.", "interface_dipole_eV": "How far joining raises the film's levels against the substrate's, from where a common vacuum level puts them."}, "search": ["the learned potential PET-MAD, with D3's dispersion, relaxed 32 placings, and has a work of separation of 0.64 J/m² for this one", "HfSe₂ ends, before relaxing and in one cell of its face, in Se, Hf at 1.6 Å", "Sr₃P₄ ends, before relaxing and in one cell of its face, in SrP, SrP₂ at 1.4 Å, SrP at 2.8 Å"], "other_endings": [], "bonding": "shortest distance across 2.99 Å (Sr–Se, the film's atom first); contacts within 1.17 times their covalent radii and 0.7 Å of both atoms' shortest: Sr–Se 5.7 per nm² at 2.99–3.42 Å", "structure": {"cell_A": [[-7.51, 0.0, 0.0], [-1.877, -16.259, 0.0], [0.0, 0.0, 64.0]], "symbols": "Se Hf Se Se Hf Se Se Hf Se Se Hf Se Se Hf Se Se Hf Se Se Hf Se Se Hf Se Se Hf Se Se Hf Se Se Hf Se Se Hf Se Se Hf Se Se Hf Se Se Hf Se Se Hf Se Se Hf Se Se Hf Se Se Hf Se Se Hf Se Se Hf Se Se Hf Se Se Hf Se Se Hf Se Se Hf Se Se Hf Se Se Hf Se Se Hf Se Se Hf Se Se Hf Se Se Hf Se Se Hf Se Se Hf Se Se Hf Se Se Hf Se Se Hf Se Se Hf Se Se Hf Se Se Hf Se Se Hf Se Sr P P Sr P P Sr Sr P P Sr P P Sr Sr P P Sr P P Sr Sr P P Sr P P Sr Sr P P Sr P P Sr Sr P P Sr P P Sr Sr P P Sr P P Sr Sr P P Sr P P Sr Sr P P Sr P P Sr Sr P P Sr P P Sr Sr P P Sr P P Sr Sr P P Sr P P Sr Sr P P Sr P P Sr Sr P P Sr P P Sr Sr P P Sr P P Sr Sr P P Sr P P Sr Sr P P Sr P P Sr Sr P P Sr P P Sr", "substrate_atoms": 120, "positions_from_the_learned_potential_A": [[-5.63, -11.92, 7.44], [-7.51, -13.01, 8.99], [-7.51, -10.84, 10.54], [-5.63, -11.92, 13.65], [-7.51, -13.01, 15.2], [-7.51, -10.84, 16.76], [-5.63, -11.92, 19.84], [-7.51, -13.01, 21.39], [-7.51, -10.84, 22.95], [-5.62, -11.91, 26.05], [-7.51, -13.01, 27.59], [-7.49, -10.84, 29.25], [-1.88, -11.92, 7.44], [-3.76, -13.01, 8.99], [-3.76, -10.84, 10.54], [-1.88, -11.92, 13.65], [-3.75, -13.01, 15.2], [-3.75, -10.84, 16.76], [-1.88, -11.92, 19.84], [-3.75, -13.01, 21.39], [-3.75, -10.84, 22.95], [-1.86, -11.88, 26.06], [-3.71, -13.02, 27.56], [-3.74, -10.84, 29.21], [-3.76, -8.67, 7.44], [-5.64, -9.76, 8.99], [-5.63, -7.59, 10.54], [-3.75, -8.67, 13.65], [-5.63, -9.76, 15.2], [-5.63, -7.59, 16.76], [-3.75, -8.67, 19.84], [-5.63, -9.76, 21.39], [-5.63, -7.59, 22.95], [-3.73, -8.68, 26.09], [-5.63, -9.77, 27.58], [-5.65, -7.55, 29.09], [-5.63, -5.42, 7.44], [-7.51, -6.51, 8.99], [-7.51, -4.33, 10.54], [-5.63, -5.42, 13.65], [-7.51, -6.5, 15.2], [-7.51, -4.34, 16.76], [-5.63, -5.42, 19.84], [-7.51, -6.5, 21.39], [-7.51, -4.34, 22.95], [-5.61, -5.4, 25.99], [-7.5, -6.49, 27.47], [-7.52, -4.35, 29.08], [-7.51, -8.67, 7.44], [-1.88, -9.76, 8.99], [-1.88, -7.59, 10.54], [-7.51, -8.67, 13.65], [-1.88, -9.76, 15.2], [-1.88, -7.59, 16.76], [-7.51, -8.67, 19.84], [-1.88, -9.76, 21.39], [-1.88, -7.59, 22.95], [-7.52, -8.72, 26.04], [-1.87, -9.75, 27.64], [-1.86, -7.54, 29.19], [-1.88, -5.42, 7.44], [-3.76, -6.51, 8.99], [-3.76, -4.33, 10.54], [-1.88, -5.42, 13.65], [-3.75, -6.5, 15.2], [-3.75, -4.34, 16.76], [-1.88, -5.42, 19.84], [-3.75, -6.5, 21.39], [-3.75, -4.34, 22.95], [-1.9, -5.44, 25.96], [-3.76, -6.46, 27.57], [-3.74, -4.32, 29.16], [-3.76, -2.17, 7.44], [-5.64, -3.26, 8.99], [-5.63, -1.08, 10.54], [-3.75, -2.17, 13.65], [-5.63, -3.25, 15.2], [-5.63, -1.08, 16.76], [-3.75, -2.17, 19.84], [-5.63, -3.25, 21.39], [-5.63, -1.08, 22.95], [-3.76, -2.15, 26.01], [-5.62, -3.24, 27.56], [-5.62, -1.07, 29.17], [-7.51, -2.17, 7.44], [-1.88, -3.26, 8.99], [-1.88, -1.08, 10.54], [-7.51, -2.17, 13.65], [-1.88, -3.25, 15.2], [-1.88, -1.08, 16.76], [-7.51, -2.17, 19.84], [-1.88, -3.25, 21.39], [-1.88, -1.08, 22.95], [-7.49, -2.16, 26.03], [-1.88, -3.3, 27.49], [-1.88, -1.1, 29.04], [-3.76, -15.18, 7.44], [-3.76, -0.01, 8.99], [-5.63, -14.09, 10.54], [-3.75, -15.17, 13.65], [-3.75, -0.0, 15.2], [-5.63, -14.09, 16.76], [-3.75, -15.17, 19.84], [-3.75, -0.0, 21.39], [-5.63, -14.09, 22.95], [-3.75, -15.16, 26.03], [-5.66, -16.24, 27.54], [-5.61, -14.09, 29.17], [-7.51, -15.18, 7.44], [-0.0, -0.01, 8.99], [-1.88, -14.09, 10.54], [-7.51, -15.17, 13.65], [0.0, 0.0, 15.2], [-1.88, -14.09, 16.76], [-7.51, -15.17, 19.84], [0.0, 0.0, 21.39], [-1.88, -14.09, 22.95], [-7.49, -15.14, 26.0], [-9.34, -16.21, 27.55], [-1.86, -14.09, 29.14], [-1.66, -11.88, 56.55], [-1.57, -8.76, 56.56], [-7.5, -9.57, 55.27], [-7.57, -6.56, 55.03], [-5.39, -8.72, 55.36], [-4.87, -7.05, 53.89], [-2.76, -9.27, 53.76], [-6.49, -9.21, 52.31], [-1.13, -7.06, 52.15], [-1.66, -8.78, 50.83], [-3.71, -6.5, 50.82], [-3.79, -9.61, 50.8], [-5.32, -8.7, 49.49], [-5.55, -11.84, 49.41], [-2.73, -9.13, 47.88], [-8.14, -11.42, 47.8], [-0.98, -6.91, 46.49], [-6.53, -9.22, 46.46], [-4.47, -11.49, 46.45], [-3.94, -9.77, 45.11], [-3.69, -6.53, 44.99], [-7.44, -6.53, 43.53], [-7.69, -9.77, 43.4], [-8.23, -11.49, 42.07], [-2.77, -9.21, 42.06], [-4.73, -6.9, 42.04], [-4.38, -11.41, 40.73], [-6.49, -9.13, 40.65], [-1.79, -11.84, 39.11], [-1.57, -8.71, 39.03], [-7.55, -9.62, 37.73], [-7.47, -6.51, 37.7], [-5.41, -8.78, 37.69], [-4.89, -7.07, 36.36], [-2.73, -9.22, 36.19], [-6.54, -9.3, 34.76], [-1.11, -7.04, 34.56], [-1.65, -8.75, 33.21], [-3.82, -6.58, 33.37], [-3.76, -9.64, 33.3], [-5.33, -8.82, 32.09], [-5.51, -11.91, 31.62], [-3.54, -6.46, 56.55], [-3.45, -3.34, 56.56], [-1.87, -4.15, 55.27], [-1.94, -1.14, 55.03], [-7.27, -3.31, 55.36], [-6.74, -1.63, 53.89], [-4.63, -3.85, 53.76], [-0.85, -3.79, 52.31], [-3.01, -1.64, 52.15], [-3.53, -3.36, 50.83], [-5.58, -1.08, 50.82], [-5.67, -4.19, 50.8], [-7.2, -3.28, 49.49], [-7.42, -6.42, 49.41], [-4.61, -3.71, 47.88], [-2.51, -6.0, 47.8], [-2.86, -1.49, 46.49], [-0.89, -3.8, 46.46], [-6.35, -6.07, 46.45], [-5.82, -4.35, 45.11], [-5.57, -1.11, 44.99], [-1.81, -1.11, 43.53], [-2.06, -4.35, 43.4], [-2.6, -6.07, 42.07], [-4.64, -3.79, 42.06], [-6.61, -1.48, 42.04], [-6.26, -5.99, 40.73], [-0.85, -3.71, 40.65], [-3.67, -6.42, 39.11], [-3.45, -3.29, 39.03], [-1.92, -4.2, 37.73], [-1.83, -1.09, 37.7], [-7.29, -3.36, 37.69], [-6.77, -1.66, 36.35], [-4.62, -3.82, 36.22], [-0.9, -3.91, 34.79], [-3.03, -1.64, 34.7], [-3.51, -3.31, 33.26], [-5.63, -1.11, 33.33], [-5.61, -4.2, 33.27], [-7.21, -3.35, 32.13], [-7.39, -6.52, 31.61], [-5.41, -1.04, 56.55], [-7.21, -14.18, 56.56], [-5.62, -14.99, 55.27], [-5.7, -11.98, 55.03], [-3.51, -14.14, 55.36], [-2.99, -12.47, 53.89], [-8.39, -14.69, 53.76], [-4.61, -14.63, 52.31], [-6.76, -12.48, 52.15], [-7.29, -14.2, 50.83], [-1.83, -11.92, 50.82], [-1.92, -15.03, 50.8], [-3.44, -14.12, 49.49], [-1.79, -1.0, 49.41], [-8.37, -14.55, 47.88], [-4.39, -0.58, 47.8], [-6.61, -12.33, 46.49], [-4.65, -14.64, 46.46], [-0.72, -0.65, 46.45], [-2.07, -15.19, 45.11], [-1.81, -11.95, 44.99], [-5.57, -11.95, 43.53], [-5.82, -15.19, 43.4], [-4.47, -0.65, 42.07], [-8.4, -14.63, 42.06], [-2.85, -12.32, 42.04], [-0.63, -0.57, 40.73], [-4.61, -14.55, 40.65], [-5.55, -1.0, 39.11], [-7.2, -14.13, 39.03], [-5.67, -15.04, 37.73], [-5.59, -11.93, 37.7], [-3.54, -14.2, 37.69], [-3.01, -12.48, 36.36], [-8.36, -14.63, 36.19], [-4.67, -14.67, 34.79], [-6.77, -12.46, 34.56], [-7.28, -14.15, 33.18], [-1.93, -11.98, 33.29], [-1.89, -15.02, 33.29], [-3.5, -14.24, 32.09], [-1.66, -1.08, 32.0]], "relaxed_positions_A": [[-5.63, -11.92, 7.44], [-7.51, -13.01, 8.99], [-7.51, -10.84, 10.54], [-5.63, -11.92, 13.65], [-7.51, -13.01, 15.2], [-7.51, -10.84, 16.76], [-5.63, -11.92, 19.84], [-7.51, -13.01, 21.39], [-7.51, -10.84, 22.95], [-5.63, -11.91, 26.05], [-7.52, -13.01, 27.61], [-7.5, -10.83, 29.24], [-1.88, -11.92, 7.44], [-3.76, -13.01, 8.99], [-3.76, -10.84, 10.54], [-1.88, -11.92, 13.65], [-3.75, -13.01, 15.2], [-3.75, -10.84, 16.76], [-1.88, -11.92, 19.84], [-3.75, -13.01, 21.39], [-3.75, -10.84, 22.95], [-1.86, -11.89, 26.07], [-3.73, -13.02, 27.57], [-3.74, -10.84, 29.2], [-3.76, -8.67, 7.44], [-5.64, -9.76, 8.99], [-5.63, -7.59, 10.54], [-3.75, -8.67, 13.65], [-5.63, -9.76, 15.2], [-5.63, -7.59, 16.76], [-3.75, -8.67, 19.84], [-5.63, -9.76, 21.39], [-5.63, -7.59, 22.95], [-3.73, -8.69, 26.08], [-5.63, -9.75, 27.6], [-5.62, -7.54, 29.12], [-5.63, -5.42, 7.44], [-7.51, -6.51, 8.99], [-7.51, -4.33, 10.54], [-5.63, -5.42, 13.65], [-7.51, -6.5, 15.2], [-7.51, -4.34, 16.76], [-5.63, -5.42, 19.84], [-7.51, -6.5, 21.39], [-7.51, -4.34, 22.95], [-5.61, -5.41, 25.98], [-7.49, -6.47, 27.53], [-7.5, -4.31, 29.09], [-7.51, -8.67, 7.44], [-1.88, -9.76, 8.99], [-1.88, -7.59, 10.54], [-7.51, -8.67, 13.65], [-1.88, -9.76, 15.2], [-1.88, -7.59, 16.76], [-7.51, -8.67, 19.84], [-1.88, -9.76, 21.39], [-1.88, -7.59, 22.95], [-7.52, -8.7, 26.06], [-1.87, -9.74, 27.64], [-1.86, -7.53, 29.19], [-1.88, -5.42, 7.44], [-3.76, -6.51, 8.99], [-3.76, -4.33, 10.54], [-1.88, -5.42, 13.65], [-3.75, -6.5, 15.2], [-3.75, -4.34, 16.76], [-1.88, -5.42, 19.84], [-3.75, -6.5, 21.39], [-3.75, -4.34, 22.95], [-1.88, -5.45, 25.96], [-3.76, -6.46, 27.57], [-3.74, -4.31, 29.14], [-3.76, -2.17, 7.44], [-5.64, -3.26, 8.99], [-5.63, -1.08, 10.54], [-3.75, -2.17, 13.65], [-5.63, -3.25, 15.2], [-5.63, -1.08, 16.76], [-3.75, -2.17, 19.84], [-5.63, -3.25, 21.39], [-5.63, -1.08, 22.95], [-3.74, -2.16, 25.98], [-5.61, -3.24, 27.54], [-5.61, -1.07, 29.15], [-7.51, -2.17, 7.44], [-1.88, -3.26, 8.99], [-1.88, -1.08, 10.54], [-7.51, -2.17, 13.65], [-1.88, -3.25, 15.2], [-1.88, -1.08, 16.76], [-7.51, -2.17, 19.84], [-1.88, -3.25, 21.39], [-1.88, -1.08, 22.95], [-7.49, -2.15, 26.0], [-1.86, -3.29, 27.49], [-1.87, -1.1, 29.05], [-3.76, -15.18, 7.44], [-3.76, -0.01, 8.99], [-5.63, -14.09, 10.54], [-3.75, -15.17, 13.65], [-3.75, 0.0, 15.2], [-5.63, -14.09, 16.76], [-3.75, -15.17, 19.84], [-3.75, 0.0, 21.39], [-5.63, -14.09, 22.95], [-3.75, -15.16, 26.01], [-5.65, -16.25, 27.53], [-5.62, -14.1, 29.16], [-7.51, -15.18, 7.44], [-0.0, -0.01, 8.99], [-1.88, -14.09, 10.54], [-7.51, -15.17, 13.65], [0.0, 0.0, 15.2], [-1.88, -14.09, 16.76], [-7.51, -15.17, 19.84], [0.0, 0.0, 21.39], [-1.88, -14.09, 22.95], [-7.48, -15.14, 26.0], [-9.34, -16.22, 27.54], [-1.88, -14.1, 29.15], [-1.67, -11.89, 56.57], [-1.58, -8.77, 56.59], [-7.51, -9.58, 55.3], [-7.58, -6.57, 55.05], [-5.4, -8.73, 55.38], [-4.88, -7.06, 53.92], [-2.76, -9.27, 53.78], [-6.49, -9.22, 52.33], [-1.14, -7.06, 52.18], [-1.66, -8.79, 50.85], [-3.71, -6.51, 50.85], [-3.8, -9.62, 50.82], [-5.33, -8.71, 49.51], [-5.55, -11.85, 49.43], [-2.74, -9.14, 47.9], [-8.15, -11.42, 47.82], [-0.99, -6.91, 46.51], [-6.53, -9.22, 46.48], [-4.48, -11.5, 46.47], [-3.95, -9.78, 45.13], [-3.7, -6.53, 45.02], [-7.45, -6.53, 43.55], [-7.7, -9.78, 43.43], [-8.23, -11.5, 42.09], [-2.77, -9.22, 42.08], [-4.74, -6.91, 42.06], [-4.39, -11.42, 40.75], [-6.49, -9.14, 40.67], [-1.8, -11.85, 39.14], [-1.58, -8.71, 39.06], [-7.56, -9.62, 37.75], [-7.47, -6.51, 37.72], [-5.42, -8.79, 37.71], [-4.89, -7.07, 36.37], [-2.72, -9.21, 36.21], [-6.54, -9.29, 34.81], [-1.1, -7.05, 34.56], [-1.66, -8.78, 33.22], [-3.82, -6.58, 33.42], [-3.77, -9.65, 33.27], [-5.36, -8.81, 32.11], [-5.52, -11.93, 31.67], [-3.54, -6.47, 56.57], [-3.46, -3.35, 56.59], [-1.87, -4.16, 55.3], [-1.95, -1.15, 55.05], [-7.28, -3.31, 55.38], [-6.75, -1.64, 53.92], [-4.64, -3.85, 53.78], [-0.86, -3.8, 52.33], [-3.01, -1.64, 52.18], [-3.54, -3.37, 50.85], [-5.59, -1.09, 50.85], [-5.68, -4.2, 50.82], [-7.2, -3.29, 49.51], [-7.43, -6.43, 49.43], [-4.62, -3.72, 47.9], [-2.52, -6.0, 47.82], [-2.86, -1.49, 46.51], [-0.9, -3.8, 46.48], [-6.36, -6.08, 46.47], [-5.83, -4.36, 45.13], [-5.57, -1.11, 45.02], [-1.82, -1.11, 43.55], [-2.07, -4.36, 43.43], [-2.6, -6.08, 42.09], [-4.65, -3.8, 42.08], [-6.62, -1.49, 42.06], [-6.26, -6.0, 40.75], [-0.86, -3.72, 40.67], [-3.68, -6.43, 39.14], [-3.45, -3.29, 39.06], [-1.92, -4.2, 37.75], [-1.84, -1.09, 37.72], [-7.3, -3.37, 37.71], [-6.77, -1.65, 36.37], [-4.62, -3.81, 36.23], [-0.91, -3.9, 34.83], [-3.02, -1.66, 34.7], [-3.53, -3.33, 33.25], [-5.65, -1.13, 33.39], [-5.64, -4.22, 33.25], [-7.25, -3.35, 32.14], [-7.4, -6.52, 31.69], [-5.42, -1.05, 56.57], [-7.21, -14.19, 56.59], [-5.63, -15.0, 55.3], [-5.7, -11.99, 55.05], [-3.52, -14.15, 55.38], [-3.0, -12.48, 53.92], [-8.4, -14.69, 53.78], [-4.62, -14.64, 52.33], [-6.77, -12.48, 52.18], [-7.3, -14.21, 50.85], [-1.84, -11.93, 50.85], [-1.92, -15.04, 50.82], [-3.45, -14.13, 49.51], [-1.8, -1.01, 49.43], [-8.37, -14.56, 47.9], [-4.39, -0.58, 47.82], [-6.62, -12.33, 46.51], [-4.66, -14.64, 46.48], [-0.73, -0.66, 46.47], [-2.07, -15.2, 45.13], [-1.82, -11.95, 45.02], [-5.57, -11.95, 43.55], [-5.82, -15.2, 43.43], [-4.48, -0.66, 42.09], [-8.41, -14.64, 42.08], [-2.86, -12.33, 42.06], [-0.63, -0.58, 40.75], [-4.62, -14.56, 40.67], [-5.56, -1.01, 39.14], [-7.21, -14.13, 39.06], [-5.68, -15.04, 37.75], [-5.6, -11.93, 37.72], [-3.54, -14.21, 37.71], [-3.01, -12.48, 36.38], [-8.35, -14.62, 36.21], [-4.66, -14.66, 34.82], [-6.73, -12.46, 34.56], [-7.28, -14.18, 33.19], [-1.92, -11.99, 33.38], [-1.89, -15.04, 33.3], [-3.48, -14.23, 32.08], [-1.71, -1.06, 32.03]], "largest_force_eV_per_A": 0.019}, "notes_on_the_results": {"warnings": ["The joined cell has next to no gap in r²SCAN, so the offsets depend on how the states there are filled."]}, "run_times": ["structure search with the learned potential PET-MAD and D3 (246 atoms): 179 s on 16 vCPUs (AMD EPYC).", "r²SCAN+rVV10 potentials and edges of a bulk crystal in our DFT code, 2 runs (3 to 14 atoms): 3 to 8 s each on 16 vCPUs (AMD EPYC).", "HSE06 band edges of a bulk crystal in our DFT code, 2 runs (3 to 14 atoms): 6 to 17 s each on 16 vCPUs (AMD EPYC).", "r²SCAN+rVV10 relaxation of a slab in our DFT code (246 atoms): 1,275 s on 60 vCPUs (Intel Xeon).", "r²SCAN+rVV10 single point of a slab in our DFT code (246 atoms): 1,484 s on 60 vCPUs (Intel Xeon).", "r²SCAN+rVV10 relaxation of a slab in our DFT code, 2 runs (120 to 126 atoms): 204 to 287 s each on 16 vCPUs (Intel Xeon).", "r²SCAN+rVV10 single point of a slab in our DFT code, 2 runs (120 to 126 atoms): 184 to 229 s each on 16 vCPUs (Intel Xeon).", "r²SCAN+rVV10 relaxation of a slab in our DFT code, with no result as it stopped with an error, 2 runs: 505 to 663 s each on 16 vCPUs (Intel Xeon)."]}